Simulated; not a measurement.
{"reaction": "TiF4 + Si2Cl6 → Ti(SiCl3)F3 + SiCl3F", "what": "Silylation in the gas: F on Ti changes places with SiCl3 on the Si of Si2Cl6.", "about": "One reaction of two uncharged molecules in the gas. The first is a precursor for atomic layer or chemical vapour deposition, a fragment of one or the product of its earlier exchanges, and the other a co-reactant, etchant, by-product or radical that it may meet. Such reactions run where doses overlap, and are only analogues of those on a surface. The reaction was listed by rule, so the same pair may react faster in another way, and its molecules may never have been made. Each is taken as a monomer, though some, such as BH3 and many of Al's, dimerise. Formulas show which atoms are joined, and no multiple bonds.", "method": {"program": "PySCF 2.15.1, in Gaussian basis sets with density fitting. Elements beyond Kr have scalar-relativistic core potentials, and lighter ones no relativity.", "search": "The learned potential OrbMol-v2 searched each molecule's shapes, conformers and spins. It sought the path from random guesses with the bonds half made, and by drawing the free molecules together, and followed each saddle down on both sides. Isomers of one complex are taken to interconvert freely.", "structures": "The lowest few forms of each molecule and the lowest path's saddles were relaxed in ωB97X-D3(BJ), in def2-TZVP with def2-SVP on C and H. So were that path's intermediates, and the reactants' complex and the deepest one where the potential binds them by over 34 kJ/mol, in one whole spin. That functional also gave the harmonic vibrations (by finite differences), the dipoles, the Mayer bond orders and the Hirshfeld charges, whose free atoms are spherical, spin-restricted Hartree–Fock ones.", "energies": "Single points on those structures in def2-TZVPD, with no counterpoise correction. ωB97M-V is the main method, and each molecule has the spin that is lowest in it. Open shells are unrestricted, and so is a singlet saddle, pair's complex or molecule with a partly filled d shell, where ωB97X-D3(BJ) finds that lower. Those states were tested for stability only in that functional, from which the others start. The d⁰ molecules of Cr, Ru and Os were tested too, unless a doubt says otherwise, but are taken as open shells only where all four functionals prefer that by 8 kJ/mol or more, since exact exchange favours it. Other singlet molecules are restricted and untested. r²SCAN has no exact exchange, and usually puts barriers too low. Spin–orbit coupling is left out, but for the levels of free O, OH and halogen atoms, which are from separate first-order PBE0 runs in our DFT code.", "CCSD(T)": "On restricted Hartree–Fock orbitals with a frozen core, in def2-TZVPP, plus MP2's change on going to def2-QZVPP. It isn't extrapolated to a complete basis. Transition metals' outer s and p shells, and the d shells of Ga to Br and In to I, are correlated in these valence bases with no counterpoise correction, which overbinds their saddles and complexes (by up to 26 kJ/mol, or 39%, in a few tests in MP2).", "thermal_terms": "Ideal gases at 1 bar, of rigid rotors with unscaled harmonic vibrations, each in one conformer. The entropy of modes under about 100 cm⁻¹ is damped by Grimme's formula. All the methods share these terms.", "rates": "Transition-state theory from the free reactants over each saddle, with Eckart's tunnelling. That is in series with their meeting, as hard spheres 5 Å across, and with the products' parting, by detailed balance with such a meeting (or for a single product, with its falling apart at kT/h). They're forward rates, in the limit of high pressure, with any complex in a steady state. An error of 10 kJ/mol changes one eightfold at 300 °C. The shared entropies' error can be tenfold too, and isn't in the spread."}, "known_errors": ["Against measurements on small molecules, ωB97M-V missed three of our five marks. Its reaction enthalpies are off by 7 kJ/mol on average (8%) in 27 cases with no transition metal, which passed, and by 20 (24%) in 14 with one, which missed. Its 16 rates of abstraction are off threefold on average, which passed. Its 12 other rates are off twentyfold, and their changes between like cases by 106%, which missed. The worst are its only two of transition metals: Ti(NMe2)4 with NH3 is ten million times too slow, for no known reason, and Fe(CO)4 with H2, which changes spin, 20,000 times too fast. Its 20 activation energies are off by 7 kJ/mol (42%), which missed. In that order CCSD(T), which lacks that Ti case, is off by 6%, 16%, elevenfold, eightfold and 21%. Four more cases have no calculated rate. Nearly all the rates are of silanes and germanes, and none is of Mo, W, Ru, Rh or Ir, nor of an exchange between centres, a silylation, an addition to an oxo or a transfer of O.", "In 47 random cases with a rate, most of them small, a separate search from other random starts gave one over ten times higher in 1 (2%), by 300,000 times, and over ten times lower in 2.", "DFT refines only the potential's lowest saddle for a stage, unless that fails. "], "molecules": {"TiF4": {"spin": "singlet", "reacting_bonds": ["Ti–F 1.74 Å, order 0.98"], "dipole_D": 0.0, "symmetry_number": 12}, "Si2Cl6": {"spin": "singlet", "reacting_bonds": ["Si–Si 2.31 Å, order 0.90"], "charges_e": ["Si +0.24"], "dipole_D": 0.0, "symmetry_number": 6}, "Ti(SiCl3)F3": {"spin": "singlet", "reacting_bonds": ["Ti–Si 2.53 Å, order 0.92"], "dipole_D": 0.76, "symmetry_number": 3}, "SiCl3F": {"spin": "singlet", "reacting_bonds": ["Si–F 1.58 Å, order 1.18"], "charges_e": ["Si +0.42"], "dipole_D": 0.54, "symmetry_number": 3}}, "reaction_enthalpy_at_298_K_kJ_mol": {"ωB97M-V": 44.5, "PW6B95-D3(BJ)": 48.3, "PBE0-D3(BJ)": 58.0, "r²SCAN-D4": 58.2, "CCSD(T)": 44.2, "range": "14.0 kJ/mol, 28% of their mean size", "signs": "agree"}, "of_which_zero_point_kJ_mol": 0.1, "reaction_entropy_at_298_K_J_mol_K": 25.7, "ωB97M-V_reaction_free_energy_at_1_bar_kJ_mol": {"100 °C": 35.1, "200 °C": 32.7, "300 °C": 30.4, "400 °C": 28.2}, "paths": [{"whole_spin": "singlet", "tries": 192, "path": "The lowest that one search found. A lower one may exist.", "another_search": "Those tries were in two searches, of which the other gave a path that DFT didn't confirm whole.", "stages": [{"saddle_between": "the reactants' complex and the products' complex, by descents in DFT", "imaginary_mode_cm-1": "86i", "enthalpy_over_the_free_reactants_at_298_K_kJ_mol": {"ωB97M-V": 188.8, "PW6B95-D3(BJ)": 173.2, "PBE0-D3(BJ)": 191.8, "r²SCAN-D4": 183.1, "range": "18.6 kJ/mol, 10% of their mean size", "signs": "agree"}, "of_which_zero_point_kJ_mol": 2.3, "entropy_at_298_K_J_mol_K": -177.6, "parting": ["Ti–F 2.05 Å, order 0.33", "Si–Si 2.60 Å, order 0.56"], "forming": ["Ti–Si 2.81 Å, order 0.28", "Si–F 1.71 Å, order 0.76"], "other_bonds_between_the_two": ["Ti–Cl 2.33 Å, order 0.72"], "charge_on_the_first_reactants_atoms_e": -0.14, "structure_Å": "Ti 0.00 0.00 0.00; F 0.80 0.19 1.58; F -0.87 -0.78 -1.33; F 0.69 -1.91 0.26; F 0.91 1.16 -0.91; Cl 1.04 -4.40 1.14; Si -0.42 -2.95 1.03; Cl -1.22 -3.34 2.93; Cl -1.73 -3.57 -0.37; Si -1.89 -0.96 1.84; Cl -3.83 -1.47 1.59; Cl -1.64 -0.17 3.69; Cl -1.94 1.07 0.73"}]}], "rates": {"caution": "Some of these results are doubtful; see the notes after them.", "°C": [100, 200, 300, 400], "log10_rate_constant_cm3_per_molecule_and_s": {"ωB97M-V": [-42.1, -36.4, -32.6, -29.9], "PW6B95-D3(BJ)": [-40.0, -34.6, -31.1, -28.6], "PBE0-D3(BJ)": [-42.6, -36.7, -32.8, -30.1], "r²SCAN-D4": [-41.3, -35.7, -32.0, -29.4], "range": [2.6, 2.1, 1.7, 1.5]}, "ωB97M-V_log10_chance_per_collision": [-32.5, -26.8, -23.0, -20.4], "ωB97M-V_limited_at_300_°C_by": "a saddle", "ωB97M-V_tunnelling_factor_at_the_highest_saddle": [1.0, 1.0, 1.0, 1.0], "notes_on_the_results": {"caution": ["The other search's path has no rate, and may lie lower, so the real rate may be far higher than the one given."]}}, "doubts": ["Some of these results are doubtful; see the notes after them."], "notes_on_the_results": {"doubts": ["Only one of the two searches found the lowest saddle on the potential, which isn't the one here, and it found no other near it. So this pair's saddles are easily missed, and a far lower one may exist.", "The other search's path has no rate, and may lie lower, so the real rate may be far higher than the one given."]}, "run_times": ["search over shapes, conformers and spins, with the learned potential OrbMol-v2, 4 runs (5 to 8 atoms): 16 to 24 s each on 4 vCPUs (AMD EPYC).", "ωB97X-D3(BJ) relaxations and vibrations, and single points in four functionals, in PySCF, 4 runs (5 to 8 atoms): 98 to 576 s each on 8 vCPUs (AMD EPYC, Intel Xeon).", "search for a reaction's path, with the learned potential OrbMol-v2, 2 runs (13 atoms): 292 to 546 s each on 16 vCPUs (AMD EPYC).", "ωB97X-D3(BJ) saddle search and vibrations, and single points in four functionals, in PySCF, 2 runs (13 atoms): 6,917 to 7,259 s each on 32 vCPUs (AMD EPYC).", "CCSD(T) in a triple-zeta basis, and MP2 in that and a quadruple-zeta one, in PySCF, 2 runs (5 atoms): 162 to 212 s each on 8 vCPUs (AMD EPYC).", "CCSD(T) in a triple-zeta basis, and MP2 in that and a quadruple-zeta one, in PySCF, 2 runs (8 atoms): 1,452 to 2,067 s each on 16 vCPUs (AMD EPYC)."]}